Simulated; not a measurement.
{"material": "Pnma SnS(100) on F-43m InAs(110)", "family": "junctions of semiconductors and insulators", "design": {"substrate": "InAs", "film": "SnS", "fit": 1}, "method": "One abrupt interface between two stoichiometric slabs in vacuum, at 0 K, with the film strained to the substrate. Indices are on the axes of each space group's standard setting. Each crystal was relaxed beforehand in r²SCAN+rVV10 in VASP. The learned potential PET-MAD ranked its faces and endings, and with D3 chose the arrangement, and but for magnetic metals and some other magnets set the film's thinning and inner displacements and each slab's far face, which DFT holds as they are. r²SCAN+rVV10 in our DFT code (PAW, 480 eV, dipole correction) relaxed up to 6 Å on each side of the interface, and the same atoms of each slab alone, for up to three pairs of endings. The values are those of the pair with the highest work of separation less the cost of its two cuts, which is the potential's less what the bare slabs gain in DFT. Band edges are those of the unstrained bulk crystals in HSE06, plus any spin–orbit shift, lined up by the atoms' potentials in each slab's middle, and followed to the interface along any field there. The spin–orbit shifts of InAs are HSE06's own, on that build. They're how far the whole zone's edges move, against the mean potential, when the coupling is turned on. The spin–orbit shifts of SnS are from r²SCAN in VASP.", "check_against_measurements": {"summary": "The valence offsets were compared with published measurements on 103 pairs, whatever face was measured, and the conduction offsets on 40, many of them derived from measured gaps. They were 0.91 and 0.93 eV off (root mean square). Half of the valence offsets were within 0.38 eV, but 19 missed by over 1 eV, and the worst by 3.9 eV. Sorted afterwards, those with a face that is said to be made neutral by a partly filled plane, or with a warning of a field, did no better than predicting no change, and those with a gap of over 6 eV were about 1.2 eV off. The work and the dipole are unchecked. About a fifth of the library was added after this comparison: most of its magnets, ordered alloys and semimetals, every crystal of over 24 atoms, and those with Pr, Nd or a noble gas.", "properties": {"valence offset": {"bar": "missed, with a mean error in a change of 0.92 eV, against a bar of 0.35 and 1.76 for predicting no change", "least_change_taken_as_resolved": "0.95 eV"}, "conduction offset": {"bar": "missed, with a mean error in a change of 0.70 eV, against a bar of 0.35 and 1.42 for predicting no change", "least_change_taken_as_resolved": "0.95 eV"}}}, "known_limit": "Our DFT code often warns that a k-mesh, which is shifted off Γ, lacks the crystal's symmetry. For 107 bulk crystals with that warning, the HSE06 gaps were within 0.1 eV of VASP's. Its effect on the slabs is untested.", "warnings": ["Nothing tests how far the two crystals would react in time, or whether this interface could be grown. Other faces, endings or oxygen contents can give very different values."], "caution": "Some of these results are doubtful; see the notes after them.", "substrate": {"formula": "InAs", "space_group": "F-43m", "lattice_lengths_A": [6.088, 6.088, 6.088], "face": "(110)", "cells_in_the_ending": 1, "outer_planes_before_relaxing": "InAs, InAs at 2.2 Å", "on_the_relaxed_bare_face": "each element's outermost atom lies at a depth of 0.0 Å for As and 0.7 Å for In", "hse06_gap_eV": 0.27, "r2scan_rvv10_gap_without_spin_orbit_coupling_eV": 0.12, "spin_orbit_coupling_included": true, "bare_ionisation_energy_eV": 5.11, "bare_electron_affinity_eV": 4.84}, "film": {"formula": "SnS", "space_group": "Pnma", "lattice_lengths_A": [11.164, 3.962, 4.426], "face": "(100)", "cells_in_the_ending": 1, "outer_planes_before_relaxing": "Sn, S at 0.3 Å, S at 2.6 Å, Sn at 2.9 Å", "on_the_relaxed_bare_face": "each element's outermost atom lies at a depth of 0.0 Å for Sn and 0.3 Å for S", "note": "The lattice lengths are the unstrained crystal's, and the bare levels the strained film's.", "hse06_gap_eV": 1.13, "r2scan_rvv10_gap_without_spin_orbit_coupling_eV": 1.05, "spin_orbit_coupling_included": true, "bare_ionisation_energy_eV": 4.67, "bare_electron_affinity_eV": 3.54}, "fit": "3 cells of SnS(100) on 2 of InAs(110), with [001] along [1-10], in 52.4 Å² and 92 atoms; the film is strained by +2.4% and −2.7% in the plane and +0.4% along its normal", "values": {"valence_offset_eV": 0.08, "conduction_offset_eV": 0.94, "work_of_separation_J_per_m2": 0.35, "shortest_distance_across_A": 3.22, "interface_dipole_eV": -0.36, "alignment": "between types I and II, as the two valence edges are nearly level"}, "standard_errors": {"valence_offset_eV": 0.2, "conduction_offset_eV": 0.2, "interface_dipole_eV": 0.2}, "definitions": {"valence_offset_eV": "The film's valence edge less the substrate's.", "conduction_offset_eV": "The film's conduction edge less the substrate's.", "work_of_separation_J_per_m2": "The energy to part the interface into two relaxed slabs, with the film still strained.", "shortest_distance_across_A": "The shortest distance between an atom of the substrate and one of the film.", "interface_dipole_eV": "How far joining raises the film's levels against the substrate's, from where a common vacuum level puts them.", "standard_errors": "Rough allowances for tied endings, a field in a slab, charge in r²SCAN's bands or a semimetal's gap on the k-mesh. They aren't statistical, and leave out the method's own error."}, "search": ["the learned potential PET-MAD, with D3's dispersion, relaxed 32 placings, and has a work of separation of 0.33 J/m² for this one", "InAs ends, before relaxing and in one cell of its face, in InAs, InAs at 2.2 Å", "SnS ends, before relaxing and in one cell of its face, in Sn, S at 0.3 Å, S at 2.6 Å, Sn at 2.9 Å"], "other_endings": [], "bonding": "shortest distance across 3.22 Å (S–As, the film's atom first); contacts within 1.17 times their covalent radii and 0.7 Å of both atoms' shortest: none", "structure": {"cell_A": [[4.305, 0.0, 0.0], [0.0, 12.175, 0.0], [0.0, 0.0, 57.6]], "symbols": "In As In As In As In As In As In As In As In As In As In As In As In As In As In As In As In As In As In As In As In As In As In As Sn S S Sn Sn S S Sn Sn S S Sn Sn S S Sn Sn S S Sn Sn S S Sn Sn S S Sn Sn S S Sn Sn S S Sn Sn S S Sn Sn S S Sn Sn S S Sn", "substrate_atoms": 44, "positions_from_the_learned_potential_A": [[0.0, 0.43, 7.28], [2.16, 1.72, 6.54], [2.16, 3.03, 8.86], [0.01, 4.55, 8.98], [0.0, 0.02, 11.13], [2.16, 1.55, 11.07], [2.15, 3.04, 13.25], [0.0, 4.57, 13.25], [4.3, 6.09, 15.4], [2.15, 1.52, 15.4], [2.15, 3.04, 17.55], [4.3, 4.57, 17.55], [0.0, 0.0, 19.7], [2.15, 1.52, 19.7], [2.15, 3.04, 21.86], [0.0, 4.57, 21.86], [4.3, 0.05, 23.95], [2.15, 1.59, 24.06], [2.12, 3.09, 26.27], [4.28, 4.62, 26.28], [4.27, 0.29, 27.72], [2.12, 1.57, 28.45], [0.0, 6.52, 7.28], [2.16, 7.81, 6.54], [2.16, 9.12, 8.86], [0.01, 10.64, 8.98], [0.0, 6.11, 11.13], [2.16, 7.64, 11.07], [2.15, 9.13, 13.25], [0.0, 10.65, 13.25], [4.3, 12.18, 15.4], [2.15, 7.61, 15.4], [2.15, 9.13, 17.55], [4.3, 10.65, 17.55], [0.0, 6.09, 19.7], [2.15, 7.61, 19.7], [2.15, 9.13, 21.86], [0.0, 10.65, 21.86], [4.29, 6.05, 24.02], [2.14, 7.57, 23.98], [2.13, 9.03, 26.14], [4.28, 10.55, 26.0], [0.01, 6.49, 28.13], [2.16, 7.94, 28.52], [4.02, 7.55, 51.06], [2.29, 5.52, 50.71], [0.12, 7.55, 48.49], [1.84, 5.52, 48.16], [2.77, 7.54, 45.43], [0.16, 5.52, 45.09], [2.31, 7.55, 42.85], [0.61, 5.51, 42.5], [3.9, 7.53, 39.83], [2.2, 5.5, 39.48], [0.05, 7.53, 37.24], [1.75, 5.51, 36.89], [2.7, 7.56, 34.25], [0.08, 5.5, 33.8], [2.27, 7.48, 31.73], [0.59, 5.51, 31.28], [4.02, 11.6, 51.06], [2.29, 9.58, 50.71], [0.12, 11.61, 48.49], [1.84, 9.57, 48.16], [2.77, 11.6, 45.43], [0.16, 9.58, 45.09], [2.31, 11.61, 42.85], [0.61, 9.57, 42.5], [3.9, 11.59, 39.83], [2.2, 9.56, 39.48], [0.05, 11.59, 37.24], [1.75, 9.57, 36.89], [2.71, 11.59, 34.13], [0.11, 9.55, 33.83], [2.29, 11.58, 31.57], [0.59, 9.52, 31.21], [4.02, 3.49, 51.06], [2.29, 1.46, 50.71], [0.12, 3.49, 48.49], [1.84, 1.46, 48.16], [2.77, 3.48, 45.43], [0.16, 1.46, 45.09], [2.31, 3.49, 42.85], [0.61, 1.45, 42.5], [3.9, 3.48, 39.83], [2.2, 1.44, 39.48], [0.05, 3.47, 37.24], [1.75, 1.45, 36.89], [2.68, 3.46, 34.17], [0.11, 1.46, 33.88], [2.27, 3.53, 31.61], [0.57, 1.45, 31.23]], "relaxed_positions_A": [[0.0, 0.43, 7.28], [2.16, 1.72, 6.54], [2.16, 3.03, 8.86], [0.01, 4.55, 8.98], [0.0, 0.02, 11.13], [2.16, 1.55, 11.07], [2.15, 3.04, 13.25], [0.0, 4.57, 13.25], [4.3, 6.09, 15.4], [2.15, 1.52, 15.4], [2.15, 3.04, 17.55], [4.3, 4.57, 17.55], [0.0, 0.0, 19.7], [2.15, 1.52, 19.7], [2.15, 3.04, 21.86], [0.0, 4.57, 21.86], [4.3, 0.05, 23.96], [2.15, 1.58, 24.05], [2.14, 3.07, 26.28], [4.3, 4.61, 26.27], [4.29, 0.29, 27.73], [2.15, 1.57, 28.46], [0.0, 6.52, 7.28], [2.16, 7.81, 6.54], [2.16, 9.12, 8.86], [0.01, 10.64, 8.98], [0.0, 6.11, 11.13], [2.16, 7.64, 11.07], [2.15, 9.13, 13.25], [0.0, 10.65, 13.25], [4.3, 12.18, 15.4], [2.15, 7.61, 15.4], [2.15, 9.13, 17.55], [4.3, 10.65, 17.55], [0.0, 6.09, 19.7], [2.15, 7.61, 19.7], [2.15, 9.13, 21.86], [0.0, 10.65, 21.86], [4.3, 6.05, 24.03], [2.14, 7.57, 23.97], [2.15, 9.03, 26.16], [4.3, 10.55, 26.01], [0.03, 6.48, 28.16], [2.18, 7.93, 28.53], [3.98, 7.56, 51.07], [2.26, 5.53, 50.72], [0.09, 7.56, 48.51], [1.81, 5.53, 48.17], [2.74, 7.55, 45.45], [0.13, 5.53, 45.11], [2.28, 7.56, 42.87], [0.58, 5.52, 42.52], [3.87, 7.55, 39.85], [2.17, 5.51, 39.5], [0.02, 7.54, 37.26], [1.72, 5.52, 36.91], [2.7, 7.56, 34.26], [0.08, 5.52, 33.78], [2.25, 7.52, 31.72], [0.59, 5.53, 31.27], [3.98, 11.62, 51.07], [2.26, 9.59, 50.72], [0.09, 11.62, 48.51], [1.81, 9.59, 48.17], [2.74, 11.61, 45.45], [0.13, 9.59, 45.11], [2.28, 11.62, 42.87], [0.58, 9.58, 42.52], [3.87, 11.6, 39.85], [2.17, 9.57, 39.5], [0.02, 11.6, 37.26], [1.72, 9.58, 36.91], [2.7, 11.6, 34.17], [0.1, 9.56, 33.81], [2.27, 11.6, 31.59], [0.57, 9.55, 31.22], [3.98, 3.5, 51.07], [2.26, 1.47, 50.72], [0.09, 3.5, 48.51], [1.81, 1.47, 48.17], [2.74, 3.49, 45.45], [0.13, 1.47, 45.11], [2.28, 3.5, 42.87], [0.58, 1.47, 42.52], [3.87, 3.49, 39.85], [2.17, 1.45, 39.5], [0.02, 3.48, 37.26], [1.72, 1.46, 36.91], [2.68, 3.48, 34.2], [0.1, 1.48, 33.87], [2.26, 3.54, 31.62], [0.55, 1.47, 31.27]], "largest_force_eV_per_A": 0.044}, "notes_on_the_results": {"warnings": ["In r²SCAN's narrower gaps the two crystals' bands overlap, so charge that passes between them may make the offsets too small.", "The comparison with measurements had no search of the whole zone, and took every spin–orbit shift from r²SCAN, so it doesn't test how the edges of InAs and SnS are found here."]}, "run_times": ["structure search with the learned potential PET-MAD and D3 (92 atoms): 129 s on 16 vCPUs (Intel Xeon).", "r²SCAN+rVV10 potentials and edges of a bulk crystal in our DFT code, 2 runs (2 to 8 atoms): 4 to 8 s each on 16 vCPUs (AMD EPYC, Intel Xeon).", "HSE06 band edges of a bulk crystal in our DFT code, 2 runs (2 to 8 atoms): 6 to 20 s each on 16 vCPUs (AMD EPYC, Intel Xeon).", "r²SCAN+rVV10 relaxation of a slab in our DFT code, 3 runs (44 to 92 atoms): 63 to 200 s each on 16 vCPUs (Intel Xeon).", "r²SCAN+rVV10 single point of a slab in our DFT code, 3 runs (44 to 92 atoms): 39 to 171 s each on 16 vCPUs (Intel Xeon).", "HSE06 band edges of InAs, at listed points and over the zone, in our DFT code (2 atoms): 9 s on 16 vCPUs (AMD EPYC).", "HSE06 band edges of InAs over the zone, without and with spin–orbit coupling, each started from r²SCAN, in our DFT code (2 atoms): 99 s on 16 vCPUs (Intel Xeon).", "HSE06 band edges of SnS, at listed points and over the zone, in our DFT code (8 atoms): 13 s on 16 vCPUs (AMD EPYC)."]}